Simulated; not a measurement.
{"formula": "Fr2MnTe2S6", "space_group": "P-3c1", "property": "orbital make-up of the electronic states", "method": {"name": "r²SCAN+rVV10, with Löwdin's projections of the states", "program": "our DFT code", "known_error": "In our tests on 61 crystals, our DFT code and VASP agreed within 0.05 eV on a centre and 1 point on a share nine times in ten, but another choice of orbitals often changes a share by 10 to 60% of itself, and typically moves a centre by 0.1 eV, or by 0.3 for an early metal's d and 0.7 for a metal's p."}, "notes": ["Our DFT code projects the states on free atoms' orbitals, made orthogonal by Löwdin's method, and our own script averages over energy, so counts and shares are approximate.", "A shell's centre is the mean energy of the middle 80% of its filled states, over all its element's atoms, and its marks are the means around their 10% and 90% points. Its count includes its share of the bonds, so a formally empty shell has one too.", "Energies are from the valence-band top, and states are counted down to −12 eV, or −17 for Te 5s, Te 5p and S 3p. A shell may have gaps between its marks, so its centre is a mean and needn't be a level. Weight in a distant band can pull a mark far out, and the centre too.", "The shares of the highest filled and the lowest empty state are means over any states that are degenerate with them. Those within 0.3 eV can differ, since a flatter band nearby can outweigh that state.", "The rest of the states lies in shells that aren't named, such as most elements' outer s, or in no orbital, as between the atoms. Most metals' empty p shells aren't projected on, so their neighbours' counts and shares take in part of that weight.", "These states are calculated without spin–orbit coupling, which would split Te 5p.", "The remaining notes are on the crystal's structure and ground state.", "Nearly all the compounds of Fr from which the hull is built are copies of like elements' compounds, so a missing competing phase is likelier than usual.", "Without a U, the gap in r²SCAN+rVV10 of a compound with moments on an open d shell can be several times too narrow.", "r²SCAN+rVV10 can choose the wrong magnetic order, or give one to a crystal that really has none."], "caution": "The crystal's structure or ground state is in some doubt; see the notes after the results.", "values": {"filled_shells": {"Mn 3d": {"electrons_per_atom": 5.3, "centre_eV": -2.6, "lower_mark_eV": -3.9, "upper_mark_eV": -0.7}, "Te 5s": {"electrons_per_atom": 1.8, "centre_eV": -12.6, "lower_mark_eV": -15.4, "upper_mark_eV": -6.6}, "Te 5p": {"electrons_per_atom": 3.2, "centre_eV": null, "lower_mark_eV": null, "upper_mark_eV": -2.5}, "S 3p": {"electrons_per_atom": 4.8, "centre_eV": -2.64, "lower_mark_eV": -5.6, "upper_mark_eV": -1.1}}, "shares_within_0.3_eV_of_the_valence_band_top_percent": {"S 3p": 62, "Mn 3d": 32, "Te 5s": 1, "the rest": 5}, "shares_within_0.3_eV_of_the_conduction_band_bottom_percent": {"S 3p": 33, "Te 5p": 31, "Mn 3d": 18, "Te 5s": 5, "the rest": 14}, "shares_of_the_highest_filled_state_percent": {"S 3p": 65, "Mn 3d": 32, "the rest": 3}, "shares_of_the_lowest_empty_state_percent": {"S 3p": 36, "Te 5p": 27, "Mn 3d": 18, "Te 5s": 6, "the rest": 12}}, "structure": {"cell": {"a": 6.971, "c": 16.161}, "sites": [["Fr", "4d", "1/3", "2/3", 0.2049], ["Mn", "2b", 0, 0, 0], ["Te", "4d", "1/3", "2/3", 0.4625], ["S", "12g", 0.1167, 0.3224, 0.396]], "relaxed_in": "r²SCAN+rVV10", "starting_structure": "a guess, made by putting other elements into another crystal's structure, with its cell estimated from like compounds, by learned potentials and a fit to DFT's volumes"}, "ground_state": {"method": "r²SCAN+rVV10", "program": "our DFT code", "energy_above_hull_meV_per_atom": 9, "magnetic_order": "antiferromagnetic"}, "notes_on_the_results": {"notes": ["Part of Te 5p lies far down, among the s bands, which pull its lower mark down to −12.6 eV, and can pull its centre too, which comes out at −5.51 eV, so neither is given as a value.", "The remaining notes are on the crystal's structure and ground state.", "A non-collinear magnetic order, of which none was calculated, is likely to be lower."]}, "run_times": {"this_property": ["Our DFT code, r²SCAN+rVV10 single point with density of states (44 atoms, 36 k-points, 160-point k-mesh for the density of states, spin-polarised): 6.6 min on 16 vCPUs (Intel Xeon)."]}}